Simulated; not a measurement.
{"property": "how strain changes a point defect's energies", "host": "zinc-blende GaAs", "formula": "GaAs", "defect": "Ga on a site of As paired with an interstitial H", "symbol": "Ga_As–H_i", "method": "Plane-wave PAW DFT, in a supercell of 256 sites with one k-point away from Γ, Gaussian smearing of 0.01 eV and no symmetry, at 0 K and without vibrations, dispersion or spin–orbit coupling. Each charge starts from its own lowest site, structure and spin, which a search of many sites, rebonded shapes and random moves had found in r²SCAN and HSE06, without strain and with an older build. Other low shapes or spins were tried again here, and any that came lower was taken. HSE06 relaxed the atoms to 0.005 eV/Å without strain, and to 0.01 at each strain of the series. DD-r²SCAN and r²SCAN each moved the atoms again, without strain. Each method has its own lattice and elastic constants, and its cutoff's middle is 510 eV in HSE06, 570 eV in DD-r²SCAN and 570 eV in r²SCAN. DD-r²SCAN is a dielectric-dependent global hybrid on r²SCAN, whose 8.6% of exact exchange is the inverse of r²SCAN's optical permittivity. G₀W₀ gives only the slope of the host's gap, on r²SCAN's orbitals and lattice and among 6×6×6 k-points, and warned that its gap or screening isn't converged. Each relaxed cell was searched for lower electronic states, with an open shell's net spin held. A strained one starts from the unstrained structure and magnetic order, so another form may come lower under strain. Dipoles come from the stress less the perfect supercell's, averaged over the defect's own symmetry. Charged formation energies have Kumagai and Oba's correction, with r²SCAN's static permittivity and its slope in the strain. Their dipoles take the band edge's own slope, in place of the program's estimated offset.", "known_error": "Against measurements, and as a share of their mean size, HSE06 missed the volumes of 12 dopants in Si, Ge, GaAs and diamond by 20% on average, the pressure shifts of 16 levels in Si, Ge, GaAs and InP by 19%, and the traceless dipoles of 6 defects in Si and diamond by 26%, with every clear sign right. Most of those levels' shifts are largely the band's own. No other host was checked, and so no oxide or nitride.", "definitions": "Strain and stress are positive in tension. The conventional cell's a lies along x and its b in the plane of x and y, and tensors are listed as xx, yy, zz, yz, xz and xy. The elastic dipole is minus the formation energy's slope in the strain, with the atoms' chemical potentials fixed. The relaxation volume is that energy's slope in the pressure, where 1 Å³ is 6.24 meV/GPa. It's the crystal's change of volume at a fixed number of sites. An atom's listed neighbours are only its nearest, and may leave out bonds that are over about a tenth longer. A charged defect's values depend on where its electrons go, and have the Fermi level tied to the valence band's top unless they name the conduction band. Where a strain splits either edge, dipoles and slopes take its mean, while the series takes the highest valence state and the lowest conduction one. Under biaxial strain the crystal is a film on the named plane with a free face, and under uniaxial stress a bar along the named direction with free sides, both by linear elasticity. Slopes are for the printed orientation under each equivalent plane or direction. The series takes at each sign the one that lowers the energy most, as if the defect could turn. Each charge is oriented and turned by itself, so the difference of two charges' printed slopes needn't be a level's.", "notes": ["At the charge +1: Another spin lay close in the search, so the spin is uncertain."], "host_crystal": {"space_group": "F-43m", "a_b_c_Å": {"HSE06": [5.683, 5.683, 5.683], "DD-r²SCAN": [5.658, 5.658, 5.658], "r²SCAN": [5.668, 5.668, 5.668]}, "volume_per_atom_Å3": {"HSE06": 22.95, "DD-r²SCAN": 22.64, "r²SCAN": 22.76}, "bulk_modulus_GPa": {"HSE06": 72, "DD-r²SCAN": 75, "r²SCAN": 72}, "elastic_constants_in_HSE06_GPa": {"C11": 117, "C12": 50, "C44": 60}, "band_gap_eV": {"HSE06": 1.29, "DD-r²SCAN": 1.4, "r²SCAN": 0.96}, "gap_under_pressure_meV_per_GPa": {"HSE06": 118.0, "DD-r²SCAN": 113.3, "r²SCAN": 110.7, "G₀W₀": 123.9}, "dipole_to_add_per_unit_charge_for_the_conduction_band_in_HSE06_eV": [8.5, 8.5, 8.5, 0.0, 0.0, 0.0]}, "states": [{"charge": 1, "net_spin_μB": 0, "structure_in_HSE06": {"point_group_within_0.04_Å": "m", "in_words": "One H lies between the sites, with 2 Ga at 1.69 to 1.70 Å. One Ga has 1 H at 1.70 Å and 2 Ga at 2.39 Å, and lies 0.41 Å from a site of As, which in the perfect crystal has 4 neighbours at a mean 2.46 Å. The host's other largest moves are Ga by 0.44 Å and Ga by 0.33 Å.", "nearest_atoms_Å": ["Ga -0.19 0.20 0.80", "H 0.19 -0.20 -0.80", "Ga 1.34 -1.34 -1.30", "Ga 1.29 1.77 1.82", "Ga -1.77 -1.29 1.82", "Ga -1.89 1.89 -1.29"]}, "Bader_charges_and_volumes_in_HSE06": "H -0.46 e and 8.6 Å³; Ga +0.27 e and 23.2 Å³; the perfect host's As -0.81 e and 29.4 Å³; the perfect host's Ga +0.81 e and 16.5 Å³", "elastic_dipole_eV": {"HSE06": [6.8, 6.8, 8.1, 2.2, -2.2, 4.3], "DD-r²SCAN": [6.5, 6.5, 7.4, 2.8, -2.8, 4.5], "r²SCAN": [5.9, 5.9, 5.9, 3.7, -3.7, 4.3]}, "relaxation_volume_Å3": {"HSE06": 16.0, "DD-r²SCAN": 14.6, "r²SCAN": 13.1}, "relaxation_volume_with_the_Fermi_level_at_the_conduction_band_Å3": {"HSE06": 34.9, "DD-r²SCAN": 32.7, "r²SCAN": 30.9}, "slopes_of_the_formation_energy": {"meV_per_%_of_biaxial_strain": {"(0 0 1)": {"HSE06": -67, "DD-r²SCAN": -66, "r²SCAN": -68}, "(0 1 0), (1 0 0)": {"HSE06": -91, "DD-r²SCAN": -84, "r²SCAN": -68}}, "meV_per_%_of_strain_under_uniaxial_stress": {"[1 1 0]": {"HSE06": -76, "DD-r²SCAN": -78, "r²SCAN": -77}, "[1 -1 0]": {"HSE06": 11, "DD-r²SCAN": 13, "r²SCAN": 10}, "[1 0 -1], [0 1 1]": {"HSE06": -67, "DD-r²SCAN": -70, "r²SCAN": -71}, "[0 1 -1], [1 0 1]": {"HSE06": -22, "DD-r²SCAN": -13, "r²SCAN": 5}}}}, {"charge": 0, "net_spin_μB": 1, "structure_in_HSE06": {"point_group_within_0.04_Å": "m", "in_words": "One H lies between the sites, with 2 Ga at 1.64 to 1.68 Å. One Ga has 1 H at 1.68 Å, 2 Ga at 2.40 Å and 1 Ga at 2.59 Å, and lies 0.32 Å from a site of As, which in the perfect crystal has 4 neighbours at a mean 2.46 Å. The host's other largest moves are Ga by 0.31 Å. The largest moments, in μB, are 0.22 on Ga and 0.20 on Ga.", "nearest_atoms_Å": ["Ga -0.29 0.30 0.73", "H 0.29 -0.30 -0.73", "Ga 1.42 -1.42 -1.17", "Ga 1.30 1.66 1.88", "Ga -1.66 -1.30 1.88", "Ga -1.68 1.68 -0.97"]}, "Bader_charges_and_volumes_in_HSE06": "H -0.46 e and 8.1 Å³; Ga +0.19 e and 22.0 Å³", "elastic_dipole_eV": {"HSE06": [5.6, 5.6, 5.2, 2.2, -2.2, 2.2], "DD-r²SCAN": [5.5, 5.5, 5.0, 2.3, -2.3, 2.2], "r²SCAN": [5.3, 5.3, 4.8, 2.4, -2.4, 2.1]}, "relaxation_volume_Å3": {"HSE06": 12.1, "DD-r²SCAN": 11.4, "r²SCAN": 11.4}, "slopes_of_the_formation_energy": {"meV_per_%_of_biaxial_strain": {"(0 0 1)": {"HSE06": -67, "DD-r²SCAN": -66, "r²SCAN": -65}, "(0 1 0), (1 0 0)": {"HSE06": -61, "DD-r²SCAN": -58, "r²SCAN": -56}}, "meV_per_%_of_strain_under_uniaxial_stress": {"[1 1 0]": {"HSE06": -56, "DD-r²SCAN": -55, "r²SCAN": -53}, "[1 -1 0]": {"HSE06": -10, "DD-r²SCAN": -10, "r²SCAN": -11}, "[1 0 -1], [0 1 1]": {"HSE06": -52, "DD-r²SCAN": -52, "r²SCAN": -52}, "[0 1 -1], [1 0 1]": {"HSE06": -7, "DD-r²SCAN": -5, "r²SCAN": -3}}}}, {"charge": -1, "net_spin_μB": 0, "structure_in_HSE06": {"point_group_within_0.04_Å": "m", "in_words": "One H lies between the sites, with 2 Ga at 1.62 to 1.67 Å. One Ga has 1 H at 1.67 Å and 3 Ga at 2.38 to 2.39 Å, and lies 0.30 Å from a site of As, which in the perfect crystal has 4 neighbours at a mean 2.46 Å.", "nearest_atoms_Å": ["Ga 0.31 -0.71 0.31", "H -0.31 0.71 -0.31", "Ga -1.42 1.07 -1.42", "Ga 1.56 -1.92 -1.31", "Ga -1.31 -1.92 1.56", "Ga 1.59 0.84 1.59"]}, "Bader_charges_and_volumes_in_HSE06": "H -0.45 e and 7.7 Å³; Ga +0.17 e and 21.0 Å³", "elastic_dipole_eV": {"HSE06": [5.4, 5.0, 5.4, -0.4, -0.3, -0.4], "DD-r²SCAN": [5.3, 4.9, 5.3, -0.4, -0.3, -0.4], "r²SCAN": [5.1, 4.7, 5.1, -0.4, -0.2, -0.4]}, "relaxation_volume_Å3": {"HSE06": 11.8, "DD-r²SCAN": 10.9, "r²SCAN": 11.0}, "relaxation_volume_with_the_Fermi_level_at_the_conduction_band_Å3": {"HSE06": -7.1, "DD-r²SCAN": -7.2, "r²SCAN": -6.8}, "slopes_of_the_formation_energy": {"meV_per_%_of_biaxial_strain": {"(0 0 1), (1 0 0)": {"HSE06": -59, "DD-r²SCAN": -56, "r²SCAN": -55}, "(0 1 0)": {"HSE06": -66, "DD-r²SCAN": -63, "r²SCAN": -61}}, "meV_per_%_of_strain_under_uniaxial_stress": {"[1 1 0], [0 1 1]": {"HSE06": -25, "DD-r²SCAN": -24, "r²SCAN": -23}, "[1 -1 0], [0 1 -1]": {"HSE06": -33, "DD-r²SCAN": -32, "r²SCAN": -31}, "[1 0 -1]": {"HSE06": -35, "DD-r²SCAN": -34, "r²SCAN": -32}, "[1 0 1]": {"HSE06": -29, "DD-r²SCAN": -29, "r²SCAN": -28}}}}], "levels": [{"transition": "(+1/0)", "notes": ["In r²SCAN it lies outside the gap."], "above_the_valence_band_eV": {"HSE06": 0.21, "DD-r²SCAN": 0.11, "r²SCAN": -0.04}, "growth_of_its_distance_from_the_valence_band_meV_per_GPa": {"HSE06": -24, "DD-r²SCAN": -20, "r²SCAN": -11}, "growth_of_its_distance_from_the_conduction_band_meV_per_GPa": {"HSE06": 142, "DD-r²SCAN": 133, "r²SCAN": 122}}, {"transition": "(0/-1)", "above_the_valence_band_eV": {"HSE06": 0.45, "DD-r²SCAN": 0.45, "r²SCAN": 0.28}, "growth_of_its_distance_from_the_valence_band_meV_per_GPa": {"HSE06": -2, "DD-r²SCAN": -3, "r²SCAN": -3}, "growth_of_its_distance_from_the_conduction_band_meV_per_GPa": {"HSE06": 120, "DD-r²SCAN": 116, "r²SCAN": 113}}], "agreement_of_the_methods": "Each of the defect's volumes and slopes has 3 methods. Of the 25 that aren't close to zero, they differ on the sign of 1 (the uniaxial slope for the charge +1 on [0 1 -1]), and their range is a median 7% of the largest size. They agree on the order of the charges' volumes.", "series_in_HSE06": {"hydrostatic_pressure": {"volume_change_%": [-1.5, 0.0, 1.5], "pressure_GPa": [1.12, 0.0, -1.04], "band_gap_eV": [1.413, 1.285, 1.158], "charge_+1": {"change_in_formation_energy_meV": [106, 0, -109], "the_same_at_the_conduction_band_meV": [234, 0, -236], "mean_distance_from_H_to_its_2_nearest_Ga_Å": [1.695, 1.696, 1.698], "mean_distance_from_Ga_to_its_1_nearest_H_Å": [1.694, 1.697, 1.702]}, "charge_0": {"change_in_formation_energy_meV": [81, 0, -83], "mean_distance_from_H_to_its_2_nearest_Ga_Å": [1.662, 1.661, 1.662], "mean_distance_from_Ga_to_its_1_nearest_H_Å": [1.676, 1.68, 1.684]}, "charge_-1": {"change_in_formation_energy_meV": [77, 0, -82], "mean_distance_from_H_to_its_2_nearest_Ga_Å": [1.646, 1.645, 1.644], "mean_distance_from_Ga_to_its_1_nearest_H_Å": [1.666, 1.67, 1.674]}, "(+1/0)_above_the_valence_band_eV": [0.186, 0.212, 0.238], "(0/-1)_above_the_valence_band_eV": [0.45, 0.454, 0.455]}, "biaxial_strain_on_(0 0 1)_unless_another_is_named": {"strain_%": [-2.0, -1.0, 0.0, 1.0, 2.0], "stress_GPa": [-2.67, -1.29, 0.0, 1.2, 2.32], "volume_change_per_unit_strain": 1.15, "band_gap_eV": [1.393, 1.343, 1.285, 1.115, 0.947], "rise_of_the_valence_top_beyond_its_mean_slope_meV": [83, 39, 0, 72, 139], "what_spin–orbit_coupling_would_add_to_that_rise_meV": [1, 0, 0, -30, -49], "charge_+1": {"plane": ["(0 0 1)", "(0 0 1)", null, "(0 1 0)", "(0 1 0)"], "change_in_formation_energy_meV": [175, 96, 0, -28, -75], "the_same_at_the_conduction_band_meV": [283, 154, 0, -199, -413], "mean_distance_from_H_to_its_2_nearest_Ga_Å": [1.718, 1.705, 1.696, 1.701, 1.705], "mean_distance_from_Ga_to_its_1_nearest_H_Å": [1.709, 1.703, 1.697, 1.704, 1.71]}, "charge_0": {"plane": ["(0 1 0)", "(0 1 0)", null, "(0 0 1)", "(0 0 1)"], "change_in_formation_energy_meV": [76, 50, 0, -71, -152], "mean_distance_from_H_to_its_2_nearest_Ga_Å": [1.656, 1.659, 1.661, 1.658, 1.653], "mean_distance_from_Ga_to_its_1_nearest_H_Å": [1.668, 1.674, 1.68, 1.678, 1.677]}, "charge_-1": {"plane": ["(0 0 1)", "(0 0 1)", null, "(0 1 0)", "(0 1 0)"], "change_in_formation_energy_meV": [20, 16, 0, -138, -275], "mean_distance_from_H_to_its_2_nearest_Ga_Å": [1.651, 1.646, 1.645, 1.646, 1.649], "mean_distance_from_Ga_to_its_1_nearest_H_Å": [1.663, 1.665, 1.67, 1.672, 1.675]}, "(+1/0)_above_the_valence_band_eV": [0.112, 0.166, 0.212, 0.169, 0.135], "(0/-1)_above_the_valence_band_eV": [0.399, 0.42, 0.454, 0.387, 0.331]}, "uniaxial_stress_along_[1 1 0]_unless_another_is_named": {"strain_%": [-1.0, 0.0, 1.0], "stress_GPa": [-1.25, 0.0, 1.19], "volume_change_per_unit_strain": 0.56, "band_gap_eV": [1.271, 1.285, 1.201], "rise_of_the_valence_top_beyond_its_mean_slope_meV": [60, 0, 34], "what_spin–orbit_coupling_would_add_to_that_rise_meV": [-25, 0, -7], "charge_+1": {"direction": ["[1 -1 0]", null, "[1 1 0]"], "change_in_formation_energy_meV": [37, 0, -40], "the_same_at_the_conduction_band_meV": [23, 0, -125], "mean_distance_from_H_to_its_2_nearest_Ga_Å": [1.706, 1.696, 1.696], "mean_distance_from_Ga_to_its_1_nearest_H_Å": [1.706, 1.697, 1.699]}, "charge_0": {"direction": ["[0 1 -1]", null, "[1 1 0]"], "change_in_formation_energy_meV": [-1, 0, -54], "mean_distance_from_H_to_its_2_nearest_Ga_Å": [1.659, 1.661, 1.663], "mean_distance_from_Ga_to_its_1_nearest_H_Å": [1.679, 1.68, 1.681]}, "charge_-1": {"direction": ["[1 1 0]", null, "[1 0 -1]"], "change_in_formation_energy_meV": [-35, 0, -69], "mean_distance_from_H_to_its_2_nearest_Ga_Å": [1.647, 1.645, 1.646], "mean_distance_from_Ga_to_its_1_nearest_H_Å": [1.672, 1.67, 1.671]}, "(+1/0)_above_the_valence_band_eV": [0.174, 0.212, 0.198], "(0/-1)_above_the_valence_band_eV": [0.42, 0.454, 0.439]}}, "run_times": ["r²SCAN relaxation and search for lower states of the perfect supercell, in the DFT code (256 atoms): 332 s on 32 vCPUs (AMD EPYC).", "r²SCAN relaxation, in the DFT code, 2 runs (257 atoms): 427 to 822 s each on 32 vCPUs (AMD EPYC 9755).", "HSE06 relaxation and search for lower states of the perfect supercell, in the DFT code (256 atoms): 126 s on one H200.", "HSE06 relaxation, in the DFT code, 2 runs (257 atoms): 30 to 73 s each on one H100.", "HSE06 relaxation and search for lower states, in the DFT code, 3 runs (257 atoms): 140 to 166 s each on one H100.", "HSE06 relaxations and searches for lower states under strain of the perfect supercell, in the DFT code, 2 runs (256 atoms): 252 to 480 s each on one H100.", "HSE06 relaxations and searches for lower states under strain of the perfect supercell, in the DFT code, 5 runs (256 atoms): 241 to 459 s each on one H200.", "HSE06 relaxations and searches for lower states under strain, in the DFT code, 3 runs (257 atoms): 1,086 to 1,193 s each on one H100.", "DD-r²SCAN relaxation and search for lower states of the perfect supercell, in the DFT code (256 atoms): 180 s on one H100.", "DD-r²SCAN relaxation and search for lower states, in the DFT code, 3 runs (257 atoms): 190 to 219 s each on one H100.", "r²SCAN relaxation and search for lower states, in the DFT code, 3 runs (257 atoms): 728 to 1,757 s each on 32 vCPUs (AMD EPYC 9755, Intel Xeon 6975P-C)."]}